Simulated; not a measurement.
{"formula": "La4InSi3", "space_group": "Pmm2", "property": "orbital make-up of the electronic states", "method": {"name": "r²SCAN, with Löwdin's projections of the states", "program": "our DFT code", "known_error": "In our tests on 61 crystals, our DFT code and VASP agreed within 0.05 eV on a centre and 1 point on a share nine times in ten, but another choice of orbitals often changes a share by 10 to 60% of itself, and typically moves a centre by 0.1 eV, or by 0.3 for an early metal's d and 0.7 for a metal's p."}, "notes": ["Our DFT code projects the states on free atoms' orbitals, made orthogonal by Löwdin's method, and our own script averages over energy, so counts and shares are approximate.", "A shell's centre is the mean energy of the middle 80% of its filled states, over all its element's atoms, and its marks are the means around their 10% and 90% points. Its count includes its share of the bonds, so a formally empty shell has one too.", "Energies are from the Fermi level, and states are counted down to −12 eV, or −17 for La 5d, In 5s, In 5p and Si 3p. A shell may have gaps between its marks, so its centre is a mean and needn't be a level. Weight in a distant band can pull a mark far out, and the centre too.", "Densities of states are of both spins, and are converged to about 5%, except beside narrow peaks and in dips. Those at the Fermi level are averaged over about 0.1 eV, so beside a steep edge they take in its tail.", "The rest of the states lies in shells that aren't named, such as most elements' outer s, or in no orbital, as between the atoms. Most metals' empty p shells aren't projected on, so their neighbours' counts and shares take in part of that weight.", "The d shell of La is wide enough to take in part of the neighbours' states, so its weight in the filled states and at the Fermi level can be too high.", "The f shell of La is empty in the free atom, so its count is mixed in from other states, and its weight in the filled states and at the Fermi level depends much on the projection.", "These states are calculated without spin–orbit coupling, which would split In 5p.", "The remaining notes are on the crystal's structure and ground state.", "r²SCAN can give a metal moments that are too large, or that the real one lacks, and can choose the wrong order."], "values": {"filled_shells": {"La 5d": {"electrons_per_atom": 2.2, "centre_eV": -1.72, "lower_mark_eV": -5.9, "upper_mark_eV": -0.3}, "La 4f": {"electrons_per_atom": 0.1, "centre_eV": -1.45, "lower_mark_eV": -4.5, "upper_mark_eV": -0.2}, "In 5s": {"electrons_per_atom": 1.1, "centre_eV": -5.53, "lower_mark_eV": -8.2, "upper_mark_eV": -2.8}, "In 5p": {"electrons_per_atom": 2.1, "centre_eV": -1.88, "lower_mark_eV": -6.3, "upper_mark_eV": -0.5}, "Si 3p": {"electrons_per_atom": 2.8, "centre_eV": -2.4, "lower_mark_eV": -5.4, "upper_mark_eV": -1.1}}, "states_at_the_fermi_level_per_eV_per_atom": 0.54, "mean_states_per_eV_per_atom_in_ranges_from_the_fermi_level": {"−1.5 to 0 eV": 0.69, "−0.3 to 0 eV": 0.52, "0 to 0.3 eV": 0.59, "0 to 1.5 eV": 0.76}, "shares_at_the_fermi_level_percent": {"La 5d": 63, "Si 3p": 14, "La 4f": 7, "In 5p": 6, "the rest": 9}, "states_at_the_fermi_level_per_eV_per_atom_of_its_element": {"La 5d": 0.68, "La 4f": 0.079, "In 5s": 0.014, "In 5p": 0.27, "Si 3p": 0.2}}, "structure": {"cell": {"a": 4.147, "b": 4.611, "c": 11.605}, "sites": [["La", "1a", 0, 0, 0], ["La", "1b", 0, 0.5, 0.4849], ["La", "1c", 0.5, 0, 0.2742], ["La", "1d", 0.5, 0.5, 0.7853], ["In", "1a", 0, 0, 0.7015], ["Si", "1b", 0, 0.5, 0.2003], ["Si", "1c", 0.5, 0, 0.5534], ["Si", "1d", 0.5, 0.5, 0.0718]], "relaxed_in": "r²SCAN", "starting_structure": "a guess, made by putting other elements into another crystal's structure, and relaxing or resizing it with learned potentials"}, "ground_state": {"method": "r²SCAN", "program": "our DFT code", "energy_above_hull_meV_per_atom": 29, "magnetic_order": "ferrimagnetic", "kind_of_order_is_decided_in_this_method": false}, "notes_on_the_results": {"notes": ["Within 1.5 eV of the Fermi level the density of states, per eV and atom and averaged over about 0.1 eV, is highest (1.25) at the upper end of that range. Within 1.5 eV of the Fermi level it is lowest (0.37) at −1.00 eV."]}, "run_times": {"this_property": ["Our DFT code, r²SCAN single point with density of states (8 atoms, 216 k-points, 1,344-point k-mesh for the density of states, spin-polarised): 92 s on 16 vCPUs (AMD EPYC)."]}}